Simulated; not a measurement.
{"property": "nucleation of a metal on a surface: a small cluster, flat against heaped", "metal": "Ag", "atoms": 3, "substrate": "Al(111)", "series": ["Ag clusters on Al(111), by the number of atoms", "Clusters of 3 atoms on Al(111), by the metal", "Clusters of 3 Ag atoms, by the substrate"], "slab": "The slab was cut from the bulk crystal, and its lowest 32 atoms are held. Its cell has 64 atoms.", "method": "Plane-wave PAW DFT, with a dipole correction, a 3×3 k-mesh and 0.15 eV of Gaussian smearing, from which the energies are extrapolated to none. r²SCAN+rVV10 (cutoff 450 eV) chose the structures. RPBE (420 eV) and PBEsol (420 eV) relaxed those again wherever they give a value, with no wider search. Each of these has its own lattice constant. In the DFT code each final energy had a search for lower electronic states with collinear spins, which doesn't try every magnetic order. There is no spin–orbit, zero-point or thermal term, and no vibrations were calculated. The free atom is in each method's lowest state, which needn't be the real atom's.", "search": "The learned potentials PET-MAD-S v1.6.0 and PET-OMat-S v1.0.0 (with D3) relaxed 200 random, grown and altered starts, and any that split or came within 4.3 Å of its periodic image was dropped. r²SCAN+rVV10 at 450 eV on a 2×2 k-mesh shifted off Γ began to relax 13 of their low structures, and went on with 6, of which 4 had the full settings. A potential also chose some of the relaxations' steps, but every structure here ends on DFT's own forces (at most 0.06 eV/Å, or 0.08 in the other relaxed methods).", "definitions": "A cluster is heaped if an atom sits on top of others, or stands over 1.2 Å above one and clearly further from the slab, so an upright one counts. Any other is called flat, and can be tilted, puckered or even three-dimensional. Either may be a saddle. One under which a bond of the slab has parted counts apart, as reacted. Reactions, alloying and defects weren't searched for. But for their difference, the energies are of the lower of flat and heaped, and a positive binding is a gain.", "known_errors": "This method missed our own marks against measurements. In r²SCAN+rVV10, dimers' binding on metals had a median error of 47% (0.09 eV; always guessing the measured median gives 34%), too strong in 6 of 14, with the right sign in 10 of 11 changes over 0.1 eV. Lone atoms' binding, nearly all on metals, had a median error of 26% (0.53 eV; always guessing the measured median gives 15%), too strong in 21 of 26, with the right sign in 48 of 62 changes over 0.1 eV. Whether the flat cluster of six is the lower gave the observed wetting in 50 of 59 pairs, and wrongly said 'wets' in 9 and 'does not wet' in 0, while guessing that metals alone are wetted gets 50. No nitride, silica or passivated face was among these. A search of twice the effort from another seed, on 25 random pairs of this sort, ended over 0.1 eV lower for 8 of 129 structures and as much higher for 1 (by at most 1.2 eV, or 11% of that one's binding against free atoms). It found 6 forms that the first hadn't, and missed 3. With a denser mesh (and a metal one layer thicker) or a wider sheet, the binding per atom of 12 clusters of four against free atoms moved by at most 0.09 eV (2%). Heaped less flat moved by at most 0.11 eV (10% of its mean size), but for one case whose new search missed the lowest heap, by 2.0 eV.", "energies_eV": {"heaped less flat, for the whole cluster (positive if flat is lower)": {"r²SCAN+rVV10": 0.89, "RPBE": 0.58, "PBEsol": 0.95}, "binding per atom, against lone adatoms": {"r²SCAN+rVV10": 0.27, "RPBE": 0.15, "PBEsol": 0.26}, "binding of the last atom, against a lone adatom": {"r²SCAN+rVV10": 0.5, "RPBE": 0.26, "PBEsol": 0.46}, "energy per atom over the bulk metal": {"r²SCAN+rVV10": 0.51, "RPBE": 0.11, "PBEsol": 0.33}, "binding per atom, against free atoms": {"r²SCAN+rVV10": 2.67, "RPBE": 1.91, "PBEsol": 2.76}}, "agreement_on_the_sign": {"heaped less flat, for the whole cluster (positive if flat is lower)": "all 3 methods agree", "binding per atom, against lone adatoms": "all 3 methods agree"}, "structures_in_r²SCAN+rVV10": {"surface_cell_ang": [[11.28, 0.0], [5.64, 9.77]], "flat": {"shape": "planar", "raised_atoms": 0, "distances_between_neighbours_ang": [2.8, 2.8, 2.8], "each_atom's_nearest_in_the_slab_ang": ["Al 2.61, Al 2.64, Al 2.64", "Al 2.61, Al 2.64, Al 2.64", "Al 2.61, Al 2.64, Al 2.64"], "heights_over_the_clean_slab's_highest_atom_but_H_ang": [1.99, 1.99, 1.99], "largest_move_of_a_slab_atom_but_H_ang": 0.12, "atoms'_Hirshfeld_moments_muB": [0.0, 0.0, 0.0], "moment_of_the_cell_muB": 0.0, "work_function_eV": 4.01, "binding_within_the_cluster_lifted_off_and_frozen_eV": 2.71, "binding_of_that_frozen_cluster_to_the_slab_eV": 5.28, "distance_to_its_periodic_image_ang": 8.5, "atoms_from_its_middle_ang": ["Ag -1.40 -0.81 0.00", "Ag 1.40 -0.81 0.00", "Ag 0.00 1.62 0.00"], "nearest_slab_atoms_ang": ["Al 0.00 3.35 -1.96", "Al -2.90 -1.67 -1.96", "Al 2.90 -1.67 -1.96", "Al -1.50 0.87 -2.04", "Al 0.00 -1.73 -2.04", "Al 1.50 0.87 -2.04"]}, "heaped": {"shape": "planar", "raised_atoms": 1, "distances_between_neighbours_ang": [2.67, 2.67, 2.8], "each_atom's_nearest_in_the_slab_ang": ["Al 4.48", "Al 2.59, Al 2.62, Al 2.65", "Al 2.60, Al 2.62, Al 2.65"], "heights_over_the_clean_slab's_highest_atom_but_H_ang": [4.25, 2.0, 2.0], "largest_move_of_a_slab_atom_but_H_ang": 0.11, "atoms'_Hirshfeld_moments_muB": [0.0, 0.0, 0.0], "moment_of_the_cell_muB": 0.0, "work_function_eV": 3.97, "binding_within_the_cluster_lifted_off_and_frozen_eV": 2.86, "binding_of_that_frozen_cluster_to_the_slab_eV": 4.25, "distance_to_its_periodic_image_ang": 8.5, "atoms_from_its_middle_ang": ["Ag 0.00 0.21 1.50", "Ag -1.40 -0.11 -0.75", "Ag 1.40 -0.10 -0.75"], "nearest_slab_atoms_ang": ["Al -2.89 -0.96 -2.70", "Al 2.89 -0.95 -2.70", "Al 1.43 1.59 -2.75", "Al -1.43 1.59 -2.75", "Al 0.00 -1.01 -2.81"]}}, "lone_adatom": {"binding_against_the_free_atom_eV": {"r²SCAN+rVV10": 2.39, "RPBE": 1.76, "PBEsol": 2.5}, "in_r²SCAN+rVV10": {"each_atom's_nearest_in_the_slab_ang": ["Al 2.58, Al 2.58, Al 2.58"], "heights_over_the_clean_slab's_highest_atom_but_H_ang": [1.95], "largest_move_of_a_slab_atom_but_H_ang": 0.09, "atoms'_Hirshfeld_moments_muB": [0.0], "moment_of_the_cell_muB": 0.0, "work_function_eV": 4.0}}, "free_atom's_unpaired_electrons": {"r²SCAN+rVV10": 1.0, "RPBE": 1.0, "PBEsol": 1.0}, "bulk_metal_cohesive_energy_eV": {"r²SCAN+rVV10": 3.17, "RPBE": 2.02, "PBEsol": 3.09}, "clean_slab_in_r²SCAN+rVV10": {"work_function_eV": 4.14}, "other_runs": "Those of the lone adatom, the clean slab and the other references are in this pair's record of two atoms, and each smaller cluster's in its own.", "run_times": ["search for a cluster's structures on the learned potential PET-MAD-S v1.6.0 (67 atoms): 217 s on 8 vCPUs (Intel Xeon).", "search for a cluster's structures on the learned potential PET-OMat-S v1.0.0 (67 atoms): 211 s on 8 vCPUs (AMD EPYC).", "r²SCAN+rVV10 points of a first look at a cluster (first steps chosen on PET-MAD-S v1.6.0, corrected to them), in the DFT code, 8 runs (67 atoms): 52 to 90 s each on 8 vCPUs (AMD EPYC 9755).", "r²SCAN+rVV10 points of a first look at a cluster (first steps chosen on PET-OMat-S v1.0.0, corrected to them), in the DFT code, 5 runs (67 atoms): 53 to 73 s each on 8 vCPUs (AMD EPYC 9755).", "r²SCAN+rVV10 points that relax a cluster, with the search for lower states (first steps chosen on PET-OMat-S v1.0.0, corrected to them), in the DFT code, 2 runs (67 atoms): 170 to 259 s each on 16 vCPUs (AMD EPYC, Intel Xeon 6975P-C).", "r²SCAN+rVV10 points that relax a cluster, with the search for lower states (first steps chosen on PET-MAD-S v1.6.0, corrected to them), in the DFT code, 2 runs (67 atoms): 305 to 319 s each on 16 vCPUs (AMD EPYC 9755, Intel Xeon).", "RPBE points that relax a cluster, with the search for lower states (first steps chosen on PET-OMat-S v1.0.0, corrected to them), in the DFT code, 2 runs (67 atoms): 91 to 173 s each on 16 vCPUs (AMD EPYC, Intel Xeon).", "PBEsol points that relax a cluster, with the search for lower states (first steps chosen on PET-OMat-S v1.0.0, corrected to them), in the DFT code, 2 runs (67 atoms): 66 to 209 s each on 16 vCPUs (AMD EPYC, Intel Xeon).", "r²SCAN+rVV10 single points of a cluster lifted off its slab, with the search for lower states, in the DFT code, 2 runs (3 atoms): 66 to 124 s each on 8 vCPUs (Intel Xeon)."]}